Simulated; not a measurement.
{"what": "One H atom of 25 eV hits a rearranged form of amorphous Al₂O₃ with F, along the normal, as an ion from a plasma would", "aimed_at": "a point 0.1 Å from the highest Al atom", "series": "Other records change one of the energy, the projectile, the angle, the aim and the surface.", "method": "Born–Oppenheimer dynamics on r²SCAN forces from plane-wave PAW DFT in VASP, at a cutoff of 400 eV, with the PAW files Al_GW, O_GW_new, H_GW and F_GW_new, the Γ point, Gaussian smearing of 0.08 eV and no dipole correction. Our script moved the atoms by velocity Verlet, with a varying time step. The slab was relaxed in r²SCAN, to forces of 0.04 eV/Å, and starts at rest, with no thermal or zero-point motion. The H arrives as a neutral atom with 25 eV far from the surface, and stands for an ion that has been neutralised on its way in. It starts spin-polarised, and the total spin is free to change. The atoms at the slab's back are on weak springs, with friction and a mass of at least 16 daltons, so that they take up the shock as a deep solid would. Atoms over 6.0 Å to the side of the first contact have a weaker friction, which takes up what would have spread sideways, unless the projectile has touched them or they're off their sites. Spin-polarised states are tried as atoms come loose. They're also tried every 70 steps while a bond is broken. From 12 fs on, up to 32 more trials come every four steps while a recoil of B, C, N, O, S, Se, Mo or W that has been torn from its bonds has no moment, or has come back with a high spin (when a lower one is tried), and up to 20 of them every ten steps while a bond is broken and there's no spin. A torn recoil counts as loose. If a trial's state is lower, and the atom or group that gains the moment is loose, that gets the difference back as motion, having been pulled back by too high a state. Otherwise the difference is lost. Whatever comes clear of the slab is taken out of the cell, and its energy is corrected for the rest of its way by calculating it and the slab apart. The run ends 60 fs after the last atom had 1 eV or was on its way out, or at a limit of time or steps. It goes on for up to 510 fs after the hardest collision while a halogen, or a projectile heavier than He, is driven in and most of the energy is potential, since it may then rebound. If a bond has changed, an atom other than H is over 2 Å from its place, or the slab has gained or lost an atom, it's then relaxed with its back held, which is a sudden quench.", "surface": "The slab was cut from a glass that the learned potential PET-MAD-S 1.6 quenched from the melt, and that r²SCAN+rVV10 relaxed to zero stress. Its lower part is held, and carries three split water molecules. That potential placed the water, and annealed the slab, and r²SCAN+rVV10 then chose among several forms. The top's F atoms took the places of the hydroxyls from four split water molecules. This is one patch of 1.1 nm² of one glass, whose sites differ from each other and from other patches'. All that, and any count in its name, describes the surface as it was first made. A further search with nothing added, on learned potentials and then in DFT, found a rearranged form, which is the start here. Its energy against the first, in eV a cell, is -1.16 in r²SCAN+rVV10, -1.45 in RPBE and -1.20 in rev-vdW-DF2. Back bonds broken: 5 Al–O and 3 Al–F. New ones: 3 Al–F and 3 Al–O. Some F has gone into the slab, down to 3.6 Å under its top cation. A real surface needn't have this form. For this impact it was repeated sideways, to 2 times the area. The cell is Al₇₂O₁₀₆F₁₆H₁₂, over 222 Å², and 11.4 Å thick. Here only 60 atoms count as its back, and the rest are free.", "known_errors": "This is one trajectory, and no yield or mean. The first collision changes smoothly with the aim and the energy, but what leaves and what damage stays can change wholly with a shift of a few tenths of an Å, as a real surface's vibrations would bring. The surface is undamaged, where one under a plasma is soon disordered. The electrons stay in their ground state, so an ion's neutralisation energy and any heating of the electrons are left out. Along the part of its path that lies no more than 1 Å outside the slab, Lindhard and Scharff's formula puts the projectile's loss to them at 1.1 eV (4% of its energy), which is only a rough guide for so slow an atom, and ignores the slab's gap, which should lessen it. The usual cells' sizes and frictions were tested with the learned potential NEP89 and a ZBL repulsion, on 780 impacts of Ar at 25 to 75 eV on 13 surfaces, against cells of about 800 to 1,500 atoms, which for the amorphous ones were wider but no deeper. The projectile's fate was the same in 97%, and the energy that it kept differed by a mean 0.4% of the impact's. Where either cell lost an atom off its top, both lost as many in about 70%. The counts of broken bonds differed by 28% of their mean. This sort of impact hasn't been checked against measurements.", "depths": "Depths count down from the host's top, which is the highest atom of its own elements in the slab at rest, outside any loose molecule, and are negative above that. Bonds are judged by distance.", "first_atoms_near_the_line_of_flight_in_r²SCAN": [{"atom": "F", "depth_Å": -1.32, "off_the_line_by_Å": 0.84, "bonded_to": "1 Al", "its_shortest_bond_Å": 1.64, "Bader_charge_e": -0.85}, {"atom": "Al", "depth_Å": 0.03, "off_the_line_by_Å": 0.1, "bonded_to": "3 O and 1 F", "its_shortest_bond_Å": 1.64, "Bader_charge_e": 2.48}, {"atom": "O", "depth_Å": 0.0, "off_the_line_by_Å": 1.89, "bonded_to": "3 Al", "its_shortest_bond_Å": 1.79, "Bader_charge_e": -1.66}, {"atom": "O", "depth_Å": 0.72, "off_the_line_by_Å": 1.57, "bonded_to": "3 Al", "its_shortest_bond_Å": 1.74, "Bader_charge_e": -1.63}], "outcome_in_r²SCAN": "The H is reflected, and keeps 22.01 eV (88.1% of its energy). Nothing else leaves within 95 fs. No bond is left broken or new.", "the_trajectory_in_r²SCAN": {"fs": 95, "steps": 137, "the_projectile's_greatest_depth_Å": -0.67, "its_closest_approaches_Å": {"Al": 0.74, "F": 0.89, "O": 1.73}, "what_came_clear": [{"what": "H", "through": "the top", "clear_after_fs": 14, "kinetic_energy_far_away_eV": 22.01, "degrees_from_the_normal": 43, "turned_by_degrees": 137, "cost_of_the_rest_of_its_way_when_taken_out_eV": 0.01}], "greatest_kinetic_energy_of_one_of_the_slab's_atoms_eV": {"Al": {"in_the_trajectory": 2.54, "from_a_head-on_collision_of_two_free_atoms": 3.47}, "O": {"in_the_trajectory": 0.37, "from_a_head-on_collision_of_two_free_atoms": 5.58}, "F": {"in_the_trajectory": 1.1, "from_a_head-on_collision_of_two_free_atoms": 4.78}}, "where_the_energy_is_at_the_end_eV": {"the_motion_of_all_that_left": 22.01, "the_motion_of_all_that_stayed": 1.73, "potential_energy": 1.15, "taken_up_by_friction": 0.05, "lost_by_the_total's_error": 0.05}, "some_steps": {"columns": ["fs", "the projectile's depth, Å", "its kinetic energy, eV", "its nearest atom, Å", "the slab's kinetic energy, eV", "the potential energy, eV"], "rows": [[0.1, -4.03, 25.01, "F 2.84", 0.0, -0.01], [1.0, -3.4, 24.99, "F 2.24", 0.0, 0.01], [2.0, -2.77, 24.76, "F 1.68", 0.0, 0.23], [2.9, -2.15, 23.9, "F 1.18", 0.0, 1.08], [3.8, -1.53, 21.84, "F 0.89", 0.02, 3.11], [4.9, -0.87, 12.57, "Al 0.91", 0.21, 12.16], [5.6, -0.67, 2.9, "Al 0.74", 0.9, 21.27], [6.6, -0.87, 16.43, "Al 1.07", 2.51, 5.92], [8.6, -1.78, 21.98, "O 2.19", 2.61, 0.33], [10.5, -2.7, 22.03, "F 2.32", 2.24, 0.65], [11.5, -3.16, 22.02, "F 2.39", 2.04, 0.86], [13.4, -4.07, 22.03, "F 2.97", 1.66, 1.24], [56.0, null, null, null, 1.1, 1.81]]}}, "the_hardest_collision": {"about": "The step with the greatest force on the projectile, before anything had left. Its potential energy counts from the slab at rest and the projectile far away, and is a single point in each method on r²SCAN's structures.", "fs": 5.6, "depth_Å": -0.67, "nearest_atom": "Al", "distance_Å": 0.74, "r²SCAN_force_eV_per_Å": 78.4, "the_projectile's_kinetic_energy_eV": 2.9, "potential_energy_eV": {"r²SCAN": 21.27, "r²SCAN+rVV10": 21.25, "PBEsol": 21.0, "RPBE": 21.46}, "the_methods'_spread": "0.46 eV, which is 2% of the impact's energy"}, "starting_structure": {"about": "36 atoms at and beneath the first contact, relaxed in r²SCAN. All places are in Cartesian Å, with x and y from the aim, and z from the host's top. The line of flight crosses x = y = 0 at z = -0.03.", "cell": [[10.29, 10.699, 0.0], [-10.437, 10.699, 0.0], [0.0, 0.0, 25.4]], "r²SCAN_gap_on_these_k-points_eV": 4.71, "atoms": ["F 0.84 -0.04 1.32", "F -3.97 0.48 1.28", "F -0.63 -3.35 0.71", "O -1.75 -0.73 0.00", "Al -0.09 -0.03 -0.03", "Al -3.21 0.27 -0.18", "F -0.14 4.09 -0.18", "Al -1.12 -2.36 -0.52", "O -0.24 1.56 -0.72", "O -2.91 1.94 -0.84", "Al -1.38 2.95 -0.97", "O 0.38 -1.46 -1.09", "O -4.14 -0.83 -1.27", "O -2.56 4.35 -1.28", "O -2.47 -3.30 -1.28", "O 4.67 1.48 -1.32", "O 1.94 2.93 -1.50", "Al -4.09 -2.59 -1.58", "Al -3.96 3.23 -1.60", "Al 0.94 4.45 -1.61", "Al 3.66 2.79 -1.72", "F 1.83 0.42 -1.94", "O -0.16 -4.71 -2.01", "Al 4.90 -0.02 -2.14", "Al 1.81 -1.39 -2.23", "Al 0.72 1.77 -2.27", "O 2.26 -3.10 -2.45", "O -0.38 3.31 -2.53", "O 3.66 -1.18 -2.54", "F -0.76 0.61 -2.94", "Al 1.06 -4.13 -3.15", "O -1.79 -2.10 -3.55", "O 0.89 -1.23 -3.78", "Al -0.81 -0.79 -3.98", "O 1.10 2.01 -4.11", "Al -0.14 3.32 -4.34"]}, "run_times": ["r²SCAN relaxation in VASP (206 atoms): 4,001 s on 32 vCPUs (AMD EPYC).", "single points of a free atom or molecule in VASP, in several spin states (r²SCAN) (1 atoms): 30 s on 16 vCPUs (AMD EPYC).", "a leg of a r²SCAN trajectory in VASP, 5 runs (207 atoms): 3,682 to 7,796 s each on 32 vCPUs (AMD EPYC, Intel Xeon).", "single points in VASP (r²SCAN, r²SCAN+rVV10, PBEsol, RPBE), 2 runs (206 to 207 atoms): 693 to 1,473 s each on 32 vCPUs (AMD EPYC).", "single points of a free atom or molecule in VASP, in several spin states (r²SCAN, r²SCAN+rVV10, PBEsol, RPBE) (1 atoms): 65 s on 16 vCPUs (AMD EPYC).", "r²SCAN single point in VASP, with Bader's charges by critic2 (206 atoms): 301 s on 32 vCPUs (AMD EPYC)."]}